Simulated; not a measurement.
{"formula": "Tl2GdP2S7", "space_group": "C2/m", "property": "relaxed structure and formation energy", "method": {"name": "r²SCAN+rVV10", "program": "our DFT code"}, "notes": ["A learned potential took the relaxation's first steps, and DFT finished it. No distortion of lower symmetry was looked for, except any that an order of spins or orbitals brings, so the crystal may be unstable against one.", "The values with spin–orbit coupling rest on a further run, with no atom moved and the spins started along c. All the others leave it out. In our tests on six compounds, our DFT code and VASP differed by 0.01 eV per atom on average in the coupling's effect on the formation energy.", "The hull is built from a list of measured and predicted phases of these elements, in the same method. Most of those were relaxed by a learned potential and then loosely by DFT, which in a few left the potential's cell as it was.", "Without spin–orbit coupling, which lowers free atoms of Tl, Pb, Bi and Po, the cohesive energy is too high.", "A label such as Tl1 counts that element's sites, in the structure's order.", "Our list of phases has no other structure of this formula, so none was compared.", "The gap in r²SCAN+rVV10 is typically 20 to 30% too narrow, by our tests.", "r²SCAN+rVV10 can choose the wrong magnetic order, or give one to a crystal that really has none."], "caution": "Some of these results are doubtful; see the notes after them.", "structure": {"cell": {"a": 20.607, "b": 6.615, "c": 9.231, "beta": 108.71}, "sites": [["Tl", "4i", 0.0122, 0, 0.2586], ["Tl", "4i", 0.3189, 0, 0.6865], ["Gd", "4i", 0.3413, 0, 0.1615], ["P", "4i", 0.1652, 0, 0.0551], ["P", "4i", 0.4504, 0, 0.5216], ["S", "4i", 0.2199, 0, 0.9042], ["S", "4i", 0.2306, 0, 0.2737], ["S", "4i", 0.4757, 0, 0.7492], ["S", "8j", 0.1003, 0.25, 0.5843], ["S", "8j", 0.1028, 0.247, 0.0166]], "relaxed_in": "r²SCAN+rVV10", "before_relaxation": {"source": "a guess, made by putting other elements into another crystal's structure, and relaxing or resizing it with learned potentials", "space_group": "C2/m", "cell": {"a": 21.941, "b": 6.591, "c": 9.688, "beta": 111.11}, "sites": [["Tl", "4i", 0.0052, 0, 0.2672], ["Tl", "4i", 0.3226, 0, 0.7019], ["Gd", "4i", 0.3361, 0, 0.1574], ["P", "4i", 0.1679, 0, 0.0459], ["P", "4i", 0.4505, 0, 0.5087], ["S", "4i", 0.2169, 0, 0.9015], ["S", "4i", 0.2326, 0, 0.2575], ["S", "4i", 0.465, 0, 0.7245], ["S", "8j", 0.096, 0.251, 0.6016], ["S", "8j", 0.1092, 0.2493, 0.0083]]}}, "values": {"formation_energy_eV_per_atom": -0.882, "energy_above_hull_meV_per_atom": 0, "cohesive_energy_eV_per_atom": 4.02, "band_gap_eV": 2.31, "gap_is_direct": false, "least_direct_gap_eV": 2.35, "density_g_per_cm3": 4.75, "volume_Å3_per_atom": 24.83, "magnetic_order": "ferromagnetic", "kind_of_order_is_decided_in_this_method": false, "net_moment_μB_per_formula_unit": 7.0, "formation_energy_with_spin_orbit_eV_per_atom": -0.854, "band_gap_with_spin_orbit_eV": 2.27, "dimensions_of_bonding": 3, "is_polar": false, "nearest_neighbours_Å": {"P–S": 2.0, "Gd–S": 2.79, "Tl–S": 3.1}, "neighbours": {"Tl1": "10 S at 3.30 to 3.72 Å [2 more S at 4.46 to 4.53 Å]", "Tl2": "7 S at 3.10 to 3.66 Å [2 more S at 3.80 Å]", "Gd": "9 S (6 at 2.79 to 2.84 and 3 at 3.52 to 3.59 Å)", "P1": "4 S (3 at 2.04 and 1 at 2.05 Å)", "P2": "3 S (1 at 2.00 and 2 at 2.03 Å) and 1 P at 2.21 Å", "S1": "1 P at 2.05 Å, 3 Gd (1 at 2.84 and 2 at 3.52 Å) and 1 Tl at 3.29 Å", "S2": "1 P at 2.04 Å, 1 Gd at 2.79 Å and 3 Tl (2 at 3.51 and 1 at 3.66 Å)", "S3": "1 P at 2.00 Å, 3 Tl (1 at 3.10 and 2 at 3.32 Å) and 1 Gd at 3.59 Å", "S4": "1 P at 2.03 Å, 1 Gd at 2.81 Å and 2 Tl at 3.40 and 3.52 Å", "S5": "1 P at 2.04 Å, 1 Gd at 2.84 Å and 3 Tl (1 at 3.17, 1 at 3.30 and 1 at 3.72 Å)"}, "shortest_distances_of_other_pairs_Å": {"Gd–P": 3.36, "Tl–P": 3.51}, "lowest_mixture_of_other_formulas": [{"formula": "Tl3GdP2S8", "space_group": "P2_1", "share_of_atoms": 0.583, "formation_energy_eV_per_atom": -0.838, "structure_is_by_analogy": true}, {"formula": "TlGdP2S6", "space_group": "P2_1", "share_of_atoms": 0.417, "formation_energy_eV_per_atom": -0.941, "structure_is_by_analogy": true}], "energy_above_that_mixture_meV_per_atom": -1}, "notes_on_the_results": {"notes": ["The lowest orders that were compared lie within 1 meV per magnetic atom of each other, so in this method the crystal would order only below about 10 K, if at all, unless other pairs of spins couple more strongly.", "Through its 10 S, Tl1 shares faces with 2 Tl and 2 Gd, edges with 2 Tl and 4 P, and corners with 4 Tl, 4 Gd and 2 P. Through its 7 S, Tl2 shares a face with 1 Gd, edges with 4 Tl, 2 Gd and 2 P, and corners with 4 Tl, 2 Gd and 3 P. Through its 9 S, Gd shares faces with 3 Tl, edges with 2 Tl, 2 Gd and 4 P, and corners with 6 Tl, 2 Gd and 1 P. Through its 4 S, P1 shares edges with 4 Tl and 3 Gd, and corners with 2 Tl. Through its 3 S, P2 shares edges with 2 Tl and 1 Gd, and corners with 3 Tl and 1 Gd.", "The formation energy is relative to hcp Tl, ferromagnetic hcp Gd, black P (measured enthalpies usually start from red P or else from white P, which lies higher) and orthorhombic S₈.", "The magnetic order is undecided, since the lowest states are too close to rank with confidence.", "The band gap runs from the top of the valence bands at a point near k = (0.31, 0.01, −0.43) in the majority spin to the bottom of the conduction bands at a point near k = (0.7, 0, −0.42) in the other. At their nearest, the two edges' k-points lie 0.13 Å⁻¹ apart. The least direct gap within one spin lies at a point near k = (0.37, 0, −0.43). Here k is in the reciprocal axes of the conventional cell."], "on_the_method": {"known_error": "On compounds with a large volume per atom in our tests, it missed measured formation enthalpies by 0.06 eV per atom and volumes by 1.7% on average. Its competing phases and elements may have used any of our builds. Put on one zero, their energies agreed within 0.13 meV per atom in nine of ten, but about one magnetic run in fifty ended in another state."}}, "run_times": {"relaxation_and_ground_state": ["The learned potential PET-OMat, first guess at the structure, which DFT may not use (24 atoms): 11 s on 4 vCPUs (AMD EPYC).", "Our DFT code, r²SCAN+rVV10 single point, 24 runs (spin-polarised): from 5 s (24 atoms, 12 k-points, light settings) to 28 s (48 atoms, 8 k-points, light settings) on 16 vCPUs, summing to 5.8 min.", "Our DFT code, r²SCAN+rVV10 relaxation, 4 runs (24 atoms, spin-polarised): from 6 s (16 k-points, 2 steps) to 58 s (16 k-points, 10 steps) on 16 vCPUs, summing to 1.8 min.", "Our DFT code, r²SCAN+rVV10 single point with band energies, 4 runs (24 atoms, spin-polarised): from 14 s (15 k-points, bands at 17 k-points) to 37 s (64 k-points, bands at 52 k-points) on 16 vCPUs, summing to 1.8 min.", "Our DFT code, r²SCAN+rVV10+SOC single point with band energies (24 atoms, 15 k-points, bands at 17 k-points): 58 s on 16 vCPUs (Intel Xeon).", "Together these used 2.7 vCPU-hours."]}}